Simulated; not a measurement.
{"material": "R-3c LaAlO₃(11-20) on F-43m BN(110)", "family": "junctions of semiconductors and insulators", "design": {"substrate": "BN F-43m", "film": "LaAlO3", "fit": 1}, "method": "One abrupt interface between two stoichiometric slabs in vacuum, at 0 K, with the film strained to the substrate. Indices are on the axes of each space group's standard setting. Each crystal was relaxed beforehand in r²SCAN+rVV10 in VASP. The learned potential PET-MAD ranked its faces and endings, and with D3 chose the arrangement, and but for magnetic metals and some other magnets set the film's thinning and inner displacements and each slab's far face, which DFT holds as they are. r²SCAN+rVV10 in our DFT code (PAW, 480 eV, dipole correction) relaxed up to 6 Å on each side of the interface, and the same atoms of each slab alone, for up to three pairs of endings. The values are those of the pair with the highest work of separation less the cost of its two cuts, which is the potential's less what the bare slabs gain in DFT. Band edges are those of the unstrained bulk crystals in HSE06, plus any spin–orbit shift from r²SCAN in VASP, lined up by the atoms' potentials in each slab's middle, and followed to the interface along any field there.", "check_against_measurements": {"summary": "The valence offsets were compared with published measurements on 103 pairs, whatever face was measured, and the conduction offsets on 40, many of them derived from measured gaps. They were 0.91 and 0.93 eV off (root mean square). Half of the valence offsets were within 0.38 eV, but 19 missed by over 1 eV, and the worst by 3.9 eV. Sorted afterwards, those with a face that is said to be made neutral by a partly filled plane, or with a warning of a field, did no better than predicting no change, and those with a gap of over 6 eV were about 1.2 eV off. The work and the dipole are unchecked. About a fifth of the library was added after this comparison: most of its magnets, ordered alloys and semimetals, every crystal of over 24 atoms, and those with Pr, Nd or a noble gas.", "properties": {"valence offset": {"bar": "missed, with a mean error in a change of 0.92 eV, against a bar of 0.35 and 1.76 for predicting no change", "least_change_taken_as_resolved": "0.95 eV"}, "conduction offset": {"bar": "missed, with a mean error in a change of 0.70 eV, against a bar of 0.35 and 1.42 for predicting no change", "least_change_taken_as_resolved": "0.95 eV"}}}, "known_limit": "Our DFT code often warns that a k-mesh, which is shifted off Γ, lacks the crystal's symmetry. For 107 bulk crystals with that warning, the HSE06 gaps were within 0.1 eV of VASP's. Its effect on the slabs is untested.", "warnings": ["Nothing tests how far the two crystals would react in time, or whether this interface could be grown. Other faces, endings or oxygen contents can give very different values."], "caution": "Some of these results are doubtful; see the notes after them.", "substrate": {"formula": "BN", "space_group": "F-43m", "lattice_lengths_A": [3.611, 3.611, 3.611], "face": "(110)", "cells_in_the_ending": 1, "outer_planes_before_relaxing": "BN, BN at 1.3 Å, BN at 2.6 Å", "on_the_relaxed_bare_face": "each element's outermost atom lies at a depth of 0.0 Å for N and 0.2 Å for B", "hse06_gap_eV": 5.79, "r2scan_rvv10_gap_without_spin_orbit_coupling_eV": 4.96, "spin_orbit_coupling_included": false, "bare_ionisation_energy_eV": 7.96, "bare_electron_affinity_eV": 2.16}, "film": {"formula": "LaAlO3", "space_group": "R-3c", "lattice_lengths_A": [5.35, 5.35, 13.066], "face": "(11-20)", "cells_in_the_ending": 1, "outer_planes_before_relaxing": "O₂, La₂Al₂O at 1.2 Å, O at 1.4 Å, O₄ at 2.6 Å (the cut goes through a plane of O₄, and leaves it partly filled, with O₂)", "on_the_relaxed_bare_face": "each element's outermost atom lies at a depth of 0.0 Å for O, 0.9 Å for La and 1.2 Å for Al", "note": "The lattice lengths are the unstrained crystal's, and the bare levels the strained film's.", "hse06_gap_eV": 5.24, "r2scan_rvv10_gap_without_spin_orbit_coupling_eV": 4.34, "spin_orbit_coupling_included": true, "bare_ionisation_energy_eV": 7.8, "bare_electron_affinity_eV": 2.56}, "fit": "1 cell of LaAlO₃(11-20) on 4 of BN(110), with [1-10-1] along [1-10], in 36.9 Å² and 158 atoms; the film is strained by −4.3% and −4.5% in the plane and +2.6% along its normal", "values": {"valence_offset_eV": -1.89, "conduction_offset_eV": -2.43, "work_of_separation_J_per_m2": 1.56, "shortest_distance_across_A": 1.53, "interface_dipole_eV": -2.04, "alignment": "staggered (type II), with the lower conduction edge in LaAlO₃ and the higher valence edge in BN"}, "standard_errors": {"work_of_separation_J_per_m2": 0.02, "valence_offset_eV": 0.02, "conduction_offset_eV": 0.02, "interface_dipole_eV": 0.11}, "definitions": {"valence_offset_eV": "The film's valence edge less the substrate's.", "conduction_offset_eV": "The film's conduction edge less the substrate's.", "work_of_separation_J_per_m2": "The energy to part the interface into two relaxed slabs, with the film still strained.", "shortest_distance_across_A": "The shortest distance between an atom of the substrate and one of the film.", "interface_dipole_eV": "How far joining raises the film's levels against the substrate's, from where a common vacuum level puts them.", "standard_errors": "Rough allowances for tied endings, a field in a slab, charge in r²SCAN's bands or a semimetal's gap on the k-mesh. They aren't statistical, and leave out the method's own error."}, "search": ["the learned potential PET-MAD, with D3's dispersion, relaxed 32 placings of 3 pairs of endings, and has a work of separation of 1.89 J/m² for this one", "BN ends, before relaxing and in one cell of its face, in BN, BN at 1.3 Å, BN at 2.6 Å", "LaAlO₃ ends, before relaxing and in one cell of its face, in O₂, La₂Al₂O at 1.2 Å, O at 1.4 Å, O₄ at 2.6 Å (the cut goes through a plane of O₄, and leaves it partly filled, with O₂)"], "other_endings": ["in the same DFT with LaAlO₃ ending in O₂, La₂Al₂O at 1.4 Å, O at 1.6 Å, O₄ at 2.8 Å (the cut goes through a plane of O₄, and leaves it partly filled, with O₂), which ranks 0.04 J/m² behind: valence offset −1.93 eV, conduction offset −2.47 eV, dipole −2.04 eV and work of separation 1.56 J/m², with a bare ionisation energy of 7.84 eV for LaAlO₃ and O–B nearest across (its joined cell's furthest atom, of B, moved 0.35 Å)", "in the same DFT with LaAlO₃ ending in O₂, La₂Al₂O at 1.4 Å, O at 1.6 Å, O₄ at 2.8 Å (the cut goes through a plane of O₄, and leaves it partly filled, with O₂), which ranks 0.05 J/m² behind: valence offset −1.91 eV, conduction offset −2.46 eV, dipole −2.26 eV and work of separation 1.60 J/m², with a bare ionisation energy of 7.61 eV for LaAlO₃ and O–B nearest across (its joined cell's furthest atom, of B, moved 0.36 Å)", "another pair of endings ties with the first, in this ranking or in the potential's alone, so its values could have come first"], "bonding": "shortest distance across 1.53 Å (O–B, the film's atom first); contacts within 1.17 times their covalent radii and 0.7 Å of both atoms' shortest: O–B 5.4 per nm² at 1.53 Å, La–N 5.4 per nm² at 2.51–2.55 Å, La–B 5.4 per nm² at 3.21–3.24 Å", "structure": {"cell_A": [[5.106, 0.0, 0.0], [0.0, 7.221, 0.0], [0.0, 0.0, 46.08]], "symbols": "B N B N B N B N B N B N B N B N B N B N B N B N B N B N B N B N B N B N B N B N B N B N B N B N B N B N B N B N B N B N B N B N B N B N B N B N B N B N B N B N B N B N B N B N O O O La La Al Al O O O O O O La La Al Al O O O O O O La La Al Al O O O O O O La La Al Al O O O O O O La La Al Al O O O O O O La La Al Al O O O O O O La La Al Al O O O", "substrate_atoms": 88, "positions_from_the_learned_potential_A": [[5.11, 3.42, 6.81], [1.28, 2.76, 6.59], [1.28, 1.8, 7.82], [5.11, 0.92, 7.83], [0.0, 7.22, 9.16], [1.28, 2.71, 9.14], [1.28, 1.81, 10.41], [0.0, 0.9, 10.41], [0.0, 3.61, 11.69], [1.28, 2.71, 11.69], [1.28, 1.81, 12.96], [0.0, 0.9, 12.96], [0.0, 0.0, 14.24], [1.28, 2.71, 14.24], [1.28, 1.81, 15.52], [0.0, 0.9, 15.52], [0.0, 0.0, 16.8], [1.28, 2.7, 16.78], [1.27, 1.8, 18.09], [5.1, 0.91, 18.08], [0.01, 7.16, 19.37], [1.27, 2.75, 19.28], [5.11, 7.03, 6.81], [1.28, 6.38, 6.59], [1.28, 5.41, 7.82], [5.11, 4.53, 7.83], [0.0, 3.61, 9.16], [1.28, 6.32, 9.14], [1.28, 5.42, 10.41], [0.0, 4.51, 10.41], [0.0, 7.22, 11.69], [1.28, 6.32, 11.69], [1.28, 5.42, 12.96], [0.0, 4.51, 12.96], [0.0, 3.61, 14.24], [1.28, 6.32, 14.24], [1.28, 5.42, 15.52], [0.0, 4.51, 15.52], [0.0, 3.6, 16.76], [1.28, 6.31, 16.78], [1.28, 5.41, 18.09], [5.1, 4.53, 18.07], [0.01, 3.4, 19.06], [1.28, 6.36, 19.28], [2.55, 3.42, 6.81], [3.83, 2.76, 6.59], [3.83, 1.8, 7.82], [2.55, 0.92, 7.83], [2.55, 7.22, 9.16], [3.83, 2.71, 9.14], [3.83, 1.81, 10.41], [2.55, 0.9, 10.41], [2.55, 3.61, 11.69], [3.83, 2.71, 11.69], [3.83, 1.81, 12.96], [2.55, 0.9, 12.96], [2.55, 0.0, 14.24], [3.83, 2.71, 14.24], [3.83, 1.81, 15.52], [2.55, 0.9, 15.52], [2.55, 7.21, 16.76], [3.83, 2.7, 16.78], [3.84, 1.79, 18.08], [2.56, 0.91, 18.08], [2.54, 7.0, 19.07], [3.84, 2.73, 19.3], [2.55, 7.03, 6.81], [3.83, 6.38, 6.59], [3.83, 5.41, 7.82], [2.55, 4.53, 7.83], [2.55, 3.61, 9.16], [3.83, 6.32, 9.14], [3.83, 5.42, 10.41], [2.55, 4.51, 10.41], [2.55, 7.22, 11.69], [3.83, 6.32, 11.69], [3.83, 5.42, 12.96], [2.55, 4.51, 12.96], [2.55, 3.61, 14.24], [3.83, 6.32, 14.24], [3.83, 5.42, 15.52], [2.55, 4.51, 15.52], [2.55, 3.61, 16.8], [3.83, 6.32, 16.78], [3.82, 5.4, 18.08], [2.55, 4.52, 18.08], [2.54, 3.56, 19.36], [3.82, 6.33, 19.31], [2.9, 0.55, 39.49], [4.78, 4.07, 39.49], [1.29, 5.92, 38.64], [3.84, 5.92, 38.54], [3.84, 2.31, 38.41], [1.09, 4.14, 38.32], [1.48, 0.48, 38.33], [1.29, 2.31, 38.41], [5.06, 0.43, 37.2], [2.63, 4.19, 37.2], [0.11, 4.2, 36.83], [2.46, 0.42, 36.83], [3.84, 2.31, 35.78], [1.29, 2.31, 35.65], [1.29, 5.92, 35.58], [3.85, 0.51, 35.65], [3.84, 4.11, 35.65], [3.84, 5.92, 35.49], [2.5, 4.02, 34.34], [0.08, 0.6, 34.35], [2.64, 0.6, 34.18], [5.05, 4.02, 34.18], [1.29, 5.92, 33.07], [3.84, 5.92, 32.93], [3.84, 2.31, 32.87], [1.29, 4.12, 32.9], [1.29, 0.5, 32.9], [1.29, 2.31, 32.73], [5.08, 0.4, 31.57], [2.61, 4.22, 31.57], [0.06, 4.22, 31.48], [2.52, 0.4, 31.48], [3.84, 2.31, 30.32], [1.29, 2.31, 30.18], [1.29, 5.92, 30.13], [3.84, 0.5, 30.16], [3.84, 4.12, 30.16], [3.84, 5.92, 29.99], [2.52, 4.02, 28.83], [0.06, 0.61, 28.83], [2.61, 0.61, 28.74], [5.08, 4.01, 28.74], [1.29, 5.92, 27.58], [3.84, 5.92, 27.44], [3.84, 2.31, 27.39], [1.29, 4.12, 27.41], [1.29, 0.5, 27.41], [1.29, 2.31, 27.25], [5.05, 0.43, 26.12], [2.63, 4.21, 26.12], [0.08, 4.18, 25.96], [2.5, 0.42, 25.96], [3.82, 2.31, 24.78], [1.29, 2.31, 24.72], [1.29, 5.92, 24.69], [3.85, 0.49, 24.67], [3.83, 4.12, 24.67], [3.86, 5.92, 24.57], [2.47, 4.09, 23.46], [0.1, 0.58, 23.46], [2.7, 0.51, 23.1], [4.97, 4.05, 23.09], [1.24, 5.92, 22.08], [3.83, 5.91, 21.83], [3.84, 2.3, 21.79], [1.38, 4.1, 22.06], [1.18, 0.51, 22.07], [1.34, 2.3, 22.0], [5.05, 0.55, 20.73], [2.61, 4.19, 20.72]], "relaxed_positions_A": [[5.11, 3.42, 6.81], [1.28, 2.76, 6.59], [1.28, 1.8, 7.82], [5.11, 0.92, 7.83], [0.0, 7.22, 9.16], [1.28, 2.71, 9.14], [1.28, 1.81, 10.41], [0.0, 0.9, 10.41], [0.0, 3.61, 11.69], [1.28, 2.71, 11.69], [1.28, 1.81, 12.96], [0.0, 0.9, 12.96], [0.0, 0.0, 14.24], [1.28, 2.71, 14.24], [1.28, 1.81, 15.52], [0.0, 0.9, 15.52], [0.0, -0.0, 16.8], [1.28, 2.7, 16.78], [1.27, 1.8, 18.1], [5.11, 0.91, 18.09], [0.01, 7.16, 19.36], [1.26, 2.75, 19.31], [5.11, 7.03, 6.81], [1.28, 6.38, 6.59], [1.28, 5.41, 7.82], [5.11, 4.53, 7.83], [0.0, 3.61, 9.16], [1.28, 6.32, 9.14], [1.28, 5.42, 10.41], [0.0, 4.51, 10.41], [0.0, 7.22, 11.69], [1.28, 6.32, 11.69], [1.28, 5.42, 12.96], [0.0, 4.51, 12.96], [0.0, 3.61, 14.24], [1.28, 6.32, 14.24], [1.28, 5.42, 15.52], [0.0, 4.51, 15.52], [0.0, 3.6, 16.76], [1.28, 6.31, 16.79], [1.29, 5.41, 18.1], [5.11, 4.53, 18.09], [0.01, 3.41, 19.06], [1.29, 6.36, 19.31], [2.55, 3.42, 6.81], [3.83, 2.76, 6.59], [3.83, 1.8, 7.82], [2.55, 0.92, 7.83], [2.55, 7.22, 9.16], [3.83, 2.71, 9.14], [3.83, 1.81, 10.41], [2.55, 0.9, 10.41], [2.55, 3.61, 11.69], [3.83, 2.71, 11.69], [3.83, 1.81, 12.96], [2.55, 0.9, 12.96], [2.55, 0.0, 14.24], [3.83, 2.71, 14.24], [3.83, 1.81, 15.52], [2.55, 0.9, 15.52], [2.55, 7.21, 16.76], [3.83, 2.7, 16.79], [3.84, 1.79, 18.09], [2.56, 0.92, 18.08], [2.54, 7.02, 19.07], [3.84, 2.73, 19.32], [2.55, 7.03, 6.81], [3.83, 6.38, 6.59], [3.83, 5.41, 7.82], [2.55, 4.53, 7.83], [2.55, 3.61, 9.16], [3.83, 6.32, 9.14], [3.83, 5.42, 10.41], [2.55, 4.51, 10.41], [2.55, 7.22, 11.69], [3.83, 6.32, 11.69], [3.83, 5.42, 12.96], [2.55, 4.51, 12.96], [2.55, 3.61, 14.24], [3.83, 6.32, 14.24], [3.83, 5.42, 15.52], [2.55, 4.51, 15.52], [2.56, 3.61, 16.8], [3.83, 6.31, 16.79], [3.82, 5.4, 18.09], [2.55, 4.52, 18.09], [2.54, 3.57, 19.36], [3.82, 6.34, 19.32], [2.9, 0.56, 39.54], [4.78, 4.08, 39.54], [1.29, 5.93, 38.7], [3.84, 5.93, 38.59], [3.84, 2.32, 38.46], [1.09, 4.14, 38.38], [1.48, 0.49, 38.38], [1.29, 2.32, 38.46], [5.06, 0.43, 37.26], [2.63, 4.2, 37.25], [0.11, 4.2, 36.88], [2.46, 0.43, 36.88], [3.84, 2.32, 35.84], [1.29, 2.32, 35.7], [1.29, 5.93, 35.63], [3.85, 0.51, 35.7], [3.84, 4.12, 35.7], [3.84, 5.93, 35.54], [2.5, 4.03, 34.4], [0.08, 0.6, 34.4], [2.64, 0.61, 34.23], [5.05, 4.02, 34.24], [1.29, 5.93, 33.12], [3.84, 5.93, 32.98], [3.84, 2.32, 32.93], [1.29, 4.12, 32.95], [1.29, 0.51, 32.95], [1.29, 2.32, 32.79], [5.08, 0.41, 31.62], [2.61, 4.22, 31.62], [0.06, 4.22, 31.54], [2.52, 0.41, 31.54], [3.84, 2.32, 30.37], [1.29, 2.32, 30.24], [1.29, 5.93, 30.18], [3.84, 0.51, 30.21], [3.84, 4.12, 30.21], [3.84, 5.93, 30.04], [2.52, 4.02, 28.88], [0.06, 0.61, 28.88], [2.61, 0.61, 28.79], [5.08, 4.02, 28.79], [1.29, 5.93, 27.63], [3.84, 5.93, 27.49], [3.84, 2.32, 27.44], [1.29, 4.12, 27.47], [1.29, 0.51, 27.46], [1.29, 2.32, 27.3], [5.04, 0.43, 26.18], [2.64, 4.22, 26.18], [0.09, 4.19, 26.0], [2.49, 0.42, 26.0], [3.82, 2.32, 24.84], [1.29, 2.32, 24.74], [1.29, 5.93, 24.72], [3.85, 0.5, 24.71], [3.83, 4.13, 24.71], [3.86, 5.93, 24.61], [2.47, 4.09, 23.51], [0.1, 0.59, 23.52], [2.71, 0.52, 23.11], [4.97, 4.05, 23.11], [1.24, 5.92, 22.12], [3.82, 5.92, 21.84], [3.85, 2.31, 21.8], [1.4, 4.11, 22.1], [1.17, 0.52, 22.1], [1.34, 2.31, 22.04], [5.04, 0.55, 20.77], [2.62, 4.19, 20.76]], "largest_force_eV_per_A": 0.186}, "notes_on_the_results": {"warnings": ["In the slab of LaAlO₃, the elements' potentials have shifted from the bulk's by amounts that differ by 0.47 eV, and their mean places its edges.", "LaAlO₃'s bare levels, and so the dipole, are those of its partly filled plane, and may be far from a real surface's. So may the line-up, where the crystals hardly bond."]}, "run_times": ["structure search with the learned potential PET-MAD and D3 (158 atoms): 667 s on 16 vCPUs (AMD EPYC).", "r²SCAN+rVV10 potentials and edges of a bulk crystal in our DFT code, 2 runs (2 to 10 atoms): 5 to 9 s each on 16 vCPUs (AMD EPYC, Intel Xeon).", "HSE06 band edges of a bulk crystal in our DFT code, 2 runs (2 to 10 atoms): 6 s each on 16 vCPUs (AMD EPYC).", "r²SCAN+rVV10 relaxation of a slab in our DFT code, 7 runs (70 to 158 atoms): 50 to 782 s each on 16 vCPUs (Intel Xeon).", "r²SCAN+rVV10 single point of a slab in our DFT code, 7 runs (70 to 158 atoms): 27 to 159 s each on 16 vCPUs (Intel Xeon)."]}